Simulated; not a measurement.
{"series": "Local modes of N_O–N_O in rutile SnO₂, by charge", "what_changes": "the charge", "about": "These values are gathered from the members' own records, and the series may have further members that aren't given here. A pair of members is compared in the methods that have both. The methods disagree on it if two put it in opposite orders, each by more than any stated margin, and it's otherwise too close to tell if one is within that margin. Signs are counted likewise. A percentage is null where the mean size is within the margin. Agreement between methods doesn't show that they're right.", "quantities": [{"quantity": "the harmonic wavenumber of the highest local vibrational mode of the defect's light atoms and their neighbours, in cm⁻¹", "methods_and_checks": ["Plane-wave PAW DFT in VASP, by finite displacements, in cells of 64 to 224 sites. Each method relaxes the defect itself, on one fixed lattice. A mode counts as local only outside the host's phonon bands, so a defect with none may still vibrate faster than one whose mode lies in a gap between them. Another method's value is for the mode that is highest in r²SCAN, though it may not be that method's own highest. It's r²SCAN's value times their ratio, which may be from a smaller cell or fewer k-points. A small v is a vacancy. For modes of heavier atoms, r²SCAN passed a check against 45 measured lines in semiconductors, with none in an oxide. It found no mode for one. Its harmonic values of the rest were 2.0% off on average and 9% at worst, and its changes between defects in one host were 8% off, with the right sign in 269 of the 270 that were over 3%. HSE06 was about 2% off, and PBEsol and RPBE 3 to 4% too low."], "members": [{"member": "-1", "note": "In r²SCAN it lies 8% above the host's phonon bands. The light atom with the largest share is N (80%), which is nearest to Sn at 2.03 Å and Sn at 2.05 Å.", "r²SCAN": 838.0, "HSE06": 869.0, "PBEsol": 788.0, "RPBE": 796.0}, {"member": "+2", "note": "In r²SCAN it lies 71% above the host's phonon bands. The light atom with the largest share is N (51%), which is nearest to N at 1.29 Å and Sn at 2.24 Å.", "r²SCAN": 1324.0, "HSE06": 1397.0, "PBEsol": 1343.0, "RPBE": 1320.0}], "agreement": {"margin": 10.0, "all methods": {"on_each_member's_sign": {"agree": 2, "disagree": 0}, "on_each_pair's_order": {"agree": 1, "disagree": 0}}, "HSE06 against r²SCAN": {"on_each_member's_sign": {"agree": 2, "disagree": 0}, "on_each_pair's_order": {"agree": 1, "disagree": 0}, "mean_difference": 52.0, "mean_absolute_difference_as_percent_of_the_mean_size": 4.8, "mean_absolute_difference_in_changes_between_members_as_percent_of_their_mean_size": 8.6}, "PBEsol against r²SCAN": {"on_each_member's_sign": {"agree": 2, "disagree": 0}, "on_each_pair's_order": {"agree": 1, "disagree": 0}, "mean_difference": -15.5, "mean_absolute_difference_as_percent_of_the_mean_size": 3.2, "mean_absolute_difference_in_changes_between_members_as_percent_of_their_mean_size": 14.2}, "RPBE against r²SCAN": {"on_each_member's_sign": {"agree": 2, "disagree": 0}, "on_each_pair's_order": {"agree": 1, "disagree": 0}, "mean_difference": -23.0, "mean_absolute_difference_as_percent_of_the_mean_size": 2.1, "mean_absolute_difference_in_changes_between_members_as_percent_of_their_mean_size": 7.8}}}]}